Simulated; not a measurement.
{"formula": "Ba2La2Sb2O", "space_group": "I4/mmm", "property": "plasma frequency and Fermi velocity", "method": {"name": "r²SCAN+rVV10", "program": "The DFT code and BoltzTraP2 26.3.1", "known_error": "In our tests on 28 metals, its plasma frequencies missed the measured ones by 13% in the median and were mostly too high, most of all in the magnets Fe and FeSn, at 1.7 and 2.6 times the measured."}, "notes": ["BoltzTraP2 interpolated the bands from 108 irreducible k-points. The sums over the Fermi surface are at 300 K, without spin–orbit coupling. The plasma frequency is Drude's, unscreened. All electrons are taken to have one mean free path λ, which isn't calculated. Correlations that make electrons heavier are left out.", "These are the figures of the magnetic order that is given, and can change much with that order."], "caution": "The crystal's structure or ground state is in some doubt; see the notes after the results.", "values": {"plasma_frequency_eV": 2.31, "rms_fermi_velocity_1e5_m_per_s": 3.17, "resistivity_times_mean_free_path_1e-16_ohm_m2": 33.8, "lowest_plasma_frequency_eV": 1.09, "highest_plasma_frequency_eV": 2.72, "resistivity_times_mean_free_path_along_best_axis_1e-16_ohm_m2": 25.1, "resistivity_times_mean_free_path_along_worst_axis_1e-16_ohm_m2": 109, "spin_polarisation_of_current_percent": 8}, "structure": {"cell": {"a": 4.927, "c": 18.624}, "sites": [["Ba", "4e", 0, 0, 0.1758], ["La", "4c", 0, 0.5, 0], ["Sb", "4e", 0, 0, 0.3712], ["O", "2a", 0, 0, 0]], "relaxed_in": "r²SCAN+rVV10", "starting_structure": "a guess, made by putting other elements into another crystal's structure, and relaxing or resizing it with learned potentials"}, "ground_state": {"method": "r²SCAN+rVV10", "program": "dft", "energy_above_hull_meV_per_atom": 18, "magnetic_order": "ferromagnetic", "kind_of_order_is_decided_in_this_method": false}, "notes_on_the_results": {"notes": ["The plasma frequency is 2.72 eV in the ab plane and 1.09 along c, with a root mean square of 2.31.", "The resistivity times λ is 25.1 × 10⁻¹⁶ Ω m² in the ab plane and 109 along c, with a harmonic mean of 33.8.", "The mean plasma frequency is 1.69 eV for the majority spin and 1.57 eV for the minority spin, which add in squares. In these sums the two spins have 0.29 and 0.36 states per eV and atom, with root-mean-square velocities of 3.47 and 2.90 × 10⁵ m/s. With one relaxation time, the current's spin polarisation is 8%, in favour of the majority spin.", "The remaining notes are on the crystal's structure and ground state.", "DFT often gives a metal weak moments that the real one lacks, so this one's may not be real."]}, "run_times": {"this_property": ["r²SCAN+rVV10 single point with band energies, 3 runs (7 atoms, 392 k-points, spin-polarised): from 19 s (bands at 108 k-points) to 48 s (bands at 320 k-points) on 16 vCPUs (AMD EPYC), summing to 89 s.", "BoltzTraP2, band interpolation and Boltzmann transport, 2 runs (7 atoms, 8 bands): 3 s (46 irreducible k-points) and 4 s (108 irreducible k-points) on 4 vCPUs (AMD EPYC).", "Together these used 24 vCPU-minutes."]}}